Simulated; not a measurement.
{"formula": "FrZnBi", "space_group": "P-6m2", "property": "Bader charges", "method": {"name": "r²SCAN+rVV10, with Bader's analysis of the density", "program": "our DFT code", "known_error": "In our tests on over 100 crystals, our DFT code's and VASP's mean charges of an element differed by 0.01 e in the median, and by about 0.3 e at most, in perchlorates, where our DFT code's match a calculation with all the electrons."}, "notes": ["A Bader charge is not an oxidation state: in a salt it's usually smaller, and in an alloy it also counts how the atoms share the space.", "Our own script averages the atoms' charges, and gives any maximum of the density on a bond between two like atoms of a non-metal or metalloid to those atoms.", "Electrons between the atoms, as in an electride, count as an atom's unless the density has a maximum there.", "The values leave out spin–orbit coupling.", "The remaining notes are on the crystal's structure and ground state.", "Nearly all the compounds of Fr from which the hull is built are copies of like elements' compounds, so a missing competing phase is likelier than usual.", "The ground state's two gaps alone don't show whether spin–orbit coupling has inverted the bands."], "caution": "The crystal's structure or ground state is in some doubt; see the notes after the results.", "values": {"mean_charges_e": {"Fr": 0.7, "Zn": 0.12, "Bi": -0.82}, "mean_basin_volumes_Å3": {"Fr": 46.3, "Zn": 24.6, "Bi": 46.6}}, "structure": {"cell": {"a": 4.688, "c": 6.176}, "sites": [["Fr", "1a", 0, 0, 0], ["Zn", "1d", "1/3", "2/3", 0.5], ["Bi", "1f", "2/3", "1/3", 0.5]], "relaxed_in": "r²SCAN+rVV10", "starting_structure": "a guess, made by putting other elements into another crystal's structure, with its cell estimated from like compounds, by learned potentials and a fit to DFT's volumes"}, "ground_state": {"method": "r²SCAN+rVV10", "program": "our DFT code", "energy_above_hull_meV_per_atom": 0, "magnetic_order": "none"}, "notes_on_the_results": {"notes": ["The remaining notes are on the crystal's structure and ground state.", "The ground state's bands, in r²SCAN+rVV10, touch or overlap only slightly, and that functional can close a real gap."]}, "run_times": {"this_property": ["Our DFT code, r²SCAN+rVV10 single point with Bader charges (3 atoms, 2,156 k-points): 51 s on 4 vCPUs (Intel Xeon)."]}}